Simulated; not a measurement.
{"step": "Si3H8* + Br* → SiH3SiH2SiH2* + HBr*", "face": "hexagonal MoSi₂(10-11)", "method": "r²SCAN+rVV10 single points in two plane-wave PAW programs, our DFT code and VASP 6.6.1 (at 600 eV, mostly on its GW or hard potentials, with real-space projectors and from a rough start in RPBE), on a saddle and the minima on its two sides, as rev-vdW-DF2 made them from a learned potential's path. They share the slab of 60 atoms, the k-mesh and the smearing. Both values are without spin, so that they can be compared. rev-vdW-DF2 found no moment at the saddle, though r²SCAN may have a lower, magnetic state. The minima needn't be the lowest states of the reactants and products, and a star marks what is adsorbed. This tests the programs, and says nothing of the functional's own error.", "bonded": {"before": "Br to 1 Si", "top": "Si to 1 Si; Br to 1 Si", "after": "Si to 1 Si"}, "top_above_the_minimum_before_it_eV": {"our DFT code": 1.666, "VASP": 1.661, "difference": "0.005 eV, 0.3% of their mean size"}, "top_above_the_minimum_after_it_eV": {"our DFT code": 0.968, "VASP": 0.976, "difference": "0.008 eV, 0.8% of their mean size"}, "run_times": ["r²SCAN+rVV10 single point on a slab in our DFT code, with a search for lower electronic states, 3 runs (72 atoms): 81 to 263 s each on 16 vCPUs (AMD EPYC, Intel Xeon)."]}